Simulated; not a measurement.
{"property": "local vibrational modes of a defect", "host": "silicon", "formula": "Si", "defect": "an interstitial Si", "symbol": "Si_i", "charge": "0", "space_group_of_the_host": "Fd-3m", "series": ["Local modes of an interstitial atom in silicon", "Local modes of Si_i in silicon, by charge", "Local modes of Si_i(0) across hosts"], "method": "Every value is calculated by DFT, and not measured, in the plane-wave PAW program VASP 6.6.1, and is in the meta-GGA r²SCAN unless it's under another method's name. The cell has 216 sites, on the lattice of r²SCAN in our DFT code, with one mean-value k-point, a cutoff of 500 eV and the PAW file Si. Each run began with a rough one in PBEsol. The form and spin that it starts from were the lowest at this charge in HSE06, in a search of many sites, shapes and spins in our DFT code, on an earlier build, in which this charge is stable for some Fermi levels. That leaves out states whose carrier spreads into the host's bands. Such a search misses a lower form in about 4% of cases. r²SCAN relaxed that start, and moved the light atom (Si#1) by ±0.02 Å along three axes. The other force constants began as the perfect supercell's in r²SCAN, with guessed springs for new bonds. Those that a local mode needs were then calculated, by further moves along it, until at least 95% of it lay along calculated moves. That analysis is by our own code. To compare methods, r²SCAN, the screened hybrid HSE06 and the GGAs PBEsol and RPBE were each set to relax the defect in a cell of 64 sites with one k-point, and to move one light atom there along its stiffest axis. All keep that one lattice. Each method's own would change its values. There is no dispersion term, spin–orbit coupling, temperature or zero-point expansion of the lattice.", "lab_check": "For modes of heavier atoms, r²SCAN passed a check against 45 measured lines in semiconductors, with none in an oxide. It found no mode for one. Its harmonic values of the rest were 2.0% off on average and 9% at worst, and its changes between defects in one host were 8% off, with the right sign in 269 of the 270 that were over 3%. HSE06 was about 2% off, and PBEsol and RPBE 3 to 4% too low. Over both H and heavier atoms, 45 isotope shifts were 4.6% off. Most of the measured lines were read in abstracts, reviews and tables, and no mode in a gap of the host's bands was among them.", "known_error": "In four defects in silicon, a 2×2×2 k-mesh changed the local modes in this cell by at most 1.3%. But it changed the two of H beside Pt by 6% and 25%, and H beside Ag didn't converge on it, so a defect with a deep level and a soft bond can be much further off. Harder PAW files at 950 eV changed 115 defects' modes by 0.5% on average and 7% at most. Moving every atom changed three defects' by at most 0.2%. A mode near a band's edge can count as local in one cell and not in another, and one can be missed if it's weakly localised, above all in a gap, or if it lies mostly on a displaced neighbour. Under 1,000 cm⁻¹ HSE06's values, which come from its forces, are now and then rough. ", "definitions": "A local mode here lies outside the perfect crystal's phonon bands (over 1% above their top, or in a gap and 2.5% clear of them), and has at least 30% of its kinetic energy on the light atoms and their neighbours. The defect's other atoms may have modes of their own, which are given apart, and only where they were calculated and lie over 2% above the bands. The point group is that of the atoms within about 3 Å of the defect, to 0.05 Å. Modes that it makes degenerate are given as one, at their mean, since the cell's shape and its k-points can split them, and can lower the point group too. Wavenumbers are harmonic unless they're called anharmonic, and are for each element's commonest isotope. Whether a mode shows in infrared absorption or Raman scattering isn't calculated. A light atom's force constants and own wavenumbers are with every other atom held, along its three principal axes, and aren't lines of a spectrum. Its quartiles are those of the wavenumbers among which its kinetic energy along that axis is shared once all atoms move. Inside the host's bands these are rough, since they rest mostly on the perfect crystal's force constants, and are no sharp lines. A small v is a vacancy.", "notes": ["In the search r²SCAN preferred a somewhat different structure, so in r²SCAN this one may be metastable."], "structure_in_r²SCAN": {"shape": "One Si lies between the sites, with 7 Si at 2.32 to 2.94 Å. One Si lies between the sites, with 7 Si at 2.32 to 2.94 Å. A 4-fold site of Si is empty, 1.37 Å from the Si and 1.37 Å from the Si. Those two atoms are 2.38 Å apart.", "point_group": "Cs, but within 0.15 Å of C2v", "atoms_Å": {"Si#1": "0.000 0.000 0.000", "Si#2": "0.626 2.137 0.637", "Si#3": "-1.683 0.003 -1.683", "Si#4": "-2.282 -0.747 0.597", "Si#5": "0.597 -0.785 -2.282", "Si#6": "1.976 0.731 1.959", "Si#7": "-0.780 -2.035 1.883"}, "largest_force_left_eV/Å": 0.006}, "electrons_in_r²SCAN": {"net_spin_μB": 0, "least_gap_within_one_spin_at_the_k_point_eV": 0.81, "energies_of_other_net_spins_above_it_unrelaxed_with_64_sites_and_one_k_point_eV": {"2 μB": 0.91}}, "top_of_the_host's_phonon_bands_in_r²SCAN": "519 cm⁻¹, from the force constants of a perfect cell of 216 sites.", "local_modes": "In r²SCAN none was found about Si#1, whose motion is shared among the host's own modes, or only weakly localised.", "light_atoms_in_r²SCAN": [{"atom": "Si#1", "neighbours_Å": {"Si#2": 2.316, "Si#3": 2.38, "Si#4": 2.474, "Si#5": 2.486, "Si#6": 2.877, "Si#7": 2.881}, "principal_axes": [{"axis": "-0.50 -0.71 -0.50", "force_constant_eV/Å²": 14.5, "own_wavenumber_cm⁻¹": 375, "quartiles_cm⁻¹": [170, 380, 490]}, {"axis": "-0.76 0.09 0.64", "force_constant_eV/Å²": 7.66, "own_wavenumber_cm⁻¹": 273, "quartiles_cm⁻¹": [180, 270, 300]}, {"axis": "0.41 -0.70 0.59", "force_constant_eV/Å²": 4.95, "own_wavenumber_cm⁻¹": 219, "quartiles_cm⁻¹": [130, 140, 270]}]}], "own_wavenumber_of_Si#1_along_its_stiffest_axis": {"by_method_with_64_sites_and_one_k_point_cm⁻¹": {"r²SCAN": 382, "HSE06": 384, "PBEsol": 360, "RPBE": 367}, "methods'_range_as_%_of_their_mean": 6.4}, "bonds_by_method_with_64_sites_and_one_k_point_Å": {"mean from Si#1 to Si#2 and Si#3": {"r²SCAN": 2.342, "HSE06": 2.348, "PBEsol": 2.382, "RPBE": 2.378}}, "host_crystal": {"primitive_cell_Å": ["0.0000 2.7221 -2.7221", "-2.7221 -2.7221 0.0000", "0.0000 2.7221 2.7221"], "supercell_matrices": {"216 sites": [[-3, -6, -3], [-3, 0, 3], [-3, 0, -3]], "64 sites": [[-2, -4, -2], [-2, 0, 2], [-2, 0, -2]]}}, "run_times": ["r²SCAN relaxation, force constants and local modes, in VASP, in the main cell (217 atoms): 7,941 s on 32 vCPUs (AMD EPYC).", "r²SCAN relaxation and displacements, in VASP, in the small cell (65 atoms): 192 s on 16 vCPUs (Intel Xeon).", "HSE06 relaxation and displacements, in VASP, in the small cell (65 atoms): 355 s on 16 vCPUs (AMD EPYC).", "PBEsol relaxation and displacements, in VASP, in the small cell (65 atoms): 71 s on 16 vCPUs (AMD EPYC).", "RPBE relaxation and displacements, in VASP, in the small cell (65 atoms): 56 s on 16 vCPUs (AMD EPYC).", "r²SCAN single point at another spin, in VASP, in the small cell (65 atoms): 74 s on 16 vCPUs (Intel Xeon)."]}